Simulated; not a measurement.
{"series": "added HCl, on hydroxylated wurtzite ZnO(0001), with 5.6 bridging OH per nm²", "what_changes": "the coverage", "about": "These values are gathered from the members' own records, and the series may have further members that aren't given here. A pair of members is compared in the methods that have both. The methods disagree on it if two put it in opposite orders, each by more than any stated margin, and it's otherwise too close to tell if one is within that margin. Signs are counted likewise. A percentage is null where the mean size is within the margin. Agreement between methods doesn't show that they're right.", "quantities": [{"quantity": "the mean energy of HCl(g) → HCl(surface, split or whole), in eV", "methods_and_checks": ["r²SCAN+rVV10, on the lowest structures that a search on learned potentials and DFT's relaxations found. A mean or a change counts from the starting surface. RPBE, rev-vdW-DF2 and HSE06 are single points on the r²SCAN+rVV10 structures and lattice, and of those only rev-vdW-DF2 has dispersion. The cell keeps the untreated lattice, so a modified layer can be strained. Energies have no zero-point, thermal or spin–orbit terms, and none is a barrier. These values haven't been checked against measurements."], "members": [{"member": "0.9 per nm², or 1/12 for each (1×1) cell of the unreconstructed face", "note": "Back bonds broken in the cell: 5 (5 of them to the starting surface's bridging OH, NHₓ or F). Added atoms that lie beneath a neighbour, other than H on N, O or a halogen: 0. Still whole: 0 of the 1 HCl. Formed, and still on the surface: 1 H₂O (1 bonded to an atom of the surface).", "r²SCAN+rVV10": -2.42, "RPBE": -1.86, "rev-vdW-DF2": -2.25, "HSE06": -2.28}, {"member": "1.8 per nm², or 1/6 for each (1×1) cell of the unreconstructed face", "note": "Back bonds broken in the cell: 6 (6 of them to the starting surface's bridging OH, NHₓ or F). Added atoms that lie beneath a neighbour, other than H on N, O or a halogen: 0. Still whole: 0 of the 2 HCl. Formed, and still on the surface: 2 H₂O (2 bonded to an atom of the surface).", "r²SCAN+rVV10": -2.4, "RPBE": -1.79, "rev-vdW-DF2": -2.2, "HSE06": -2.21}, {"member": "3.7 per nm², or 1/3 for each (1×1) cell of the unreconstructed face", "note": "Back bonds broken in the cell: 11 (11 of them to the starting surface's bridging OH, NHₓ or F). Added atoms that lie beneath a neighbour, other than H on N, O or a halogen: 0. Still whole: 0 of the 4 HCl. Formed, and still on the surface: 4 H₂O (4 bonded to an atom of the surface).", "r²SCAN+rVV10": -2.21, "RPBE": -1.56, "rev-vdW-DF2": -2.03, "HSE06": -1.97}, {"member": "5.5 per nm², or 1/2 for each (1×1) cell of the unreconstructed face", "note": "Back bonds broken in the cell: 12 (12 of them to the starting surface's bridging OH, NHₓ or F). Added atoms that lie beneath a neighbour, other than H on N, O or a halogen: 0. Still whole: 0 of the 6 HCl. Formed, and still on the surface: 6 H₂O (6 bonded to an atom of the surface).", "r²SCAN+rVV10": -2.04, "RPBE": -1.32, "rev-vdW-DF2": -1.85, "HSE06": -1.77}, {"member": "7.4 per nm², or 2/3 for each (1×1) cell of the unreconstructed face", "note": "Back bonds broken in the cell: 12. Added atoms that lie beneath a neighbour, other than H on N, O or a halogen: 2. Atoms other than H, N, O, S and halogens that lie over 1.2 Å from the starting places that they best match: 4 Zn (up to 2.7 Å; 4 lifted by over 1.5 Å, and at most 2.7). Still whole: 0 of the 8 HCl. New bonds to the starting surface's terminal groups aren't counted, though those can take part.", "r²SCAN+rVV10": -1.66, "RPBE": -1.0, "rev-vdW-DF2": -1.46, "HSE06": -1.42}], "agreement": {"margin": 0.03, "all methods": {"on_each_member's_sign": {"agree": 5, "disagree": 0}, "on_each_pair's_order": {"agree": 9, "disagree": 0, "too_close_to_tell": 1}}, "RPBE against r²SCAN+rVV10": {"on_each_member's_sign": {"agree": 5, "disagree": 0}, "on_each_pair's_order": {"agree": 9, "disagree": 0, "too_close_to_tell": 1}, "mean_difference": 0.64, "mean_absolute_difference_as_percent_of_the_mean_size": 29.8, "mean_absolute_difference_in_changes_between_members_as_percent_of_their_mean_size": 19.7}, "rev-vdW-DF2 against r²SCAN+rVV10": {"on_each_member's_sign": {"agree": 5, "disagree": 0}, "on_each_pair's_order": {"agree": 9, "disagree": 0, "too_close_to_tell": 1}, "mean_difference": 0.188, "mean_absolute_difference_as_percent_of_the_mean_size": 8.8, "mean_absolute_difference_in_changes_between_members_as_percent_of_their_mean_size": 4.3}, "HSE06 against r²SCAN+rVV10": {"on_each_member's_sign": {"agree": 5, "disagree": 0}, "on_each_pair's_order": {"agree": 9, "disagree": 0, "too_close_to_tell": 1}, "mean_difference": 0.216, "mean_absolute_difference_as_percent_of_the_mean_size": 10.1, "mean_absolute_difference_in_changes_between_members_as_percent_of_their_mean_size": 16.5}}}, {"quantity": "the rise of the vacuum level over the slab's inside, in eV", "methods_and_checks": ["r²SCAN+rVV10, on the lowest structures that a search on learned potentials and DFT's relaxations found. A mean or a change counts from the starting surface. RPBE, rev-vdW-DF2 and HSE06 are single points on the r²SCAN+rVV10 structures and lattice, and of those only rev-vdW-DF2 has dispersion. The cell keeps the untreated lattice, so a modified layer can be strained. Energies have no zero-point, thermal or spin–orbit terms, and none is a barrier. These values haven't been checked against measurements. A rebuilt layer's shift of levels depends on the structure that its search ended in, which all the methods share. In 76 such layers a second search moved it by a mean 22% (0.24 eV) in r²SCAN+rVV10, and by up to 2 eV, with a change of sign. It moved 78 plain overlayers' shifts by a mean 4%, and seven of those by 0.05 to 0.5 eV."], "members": [{"member": "0.9 per nm², or 1/12 for each (1×1) cell of the unreconstructed face", "r²SCAN+rVV10": 1.3, "RPBE": 1.25, "rev-vdW-DF2": 1.23, "HSE06": 1.39}, {"member": "1.8 per nm², or 1/6 for each (1×1) cell of the unreconstructed face", "r²SCAN+rVV10": 1.45, "RPBE": 1.4, "rev-vdW-DF2": 1.37, "HSE06": 1.56}, {"member": "3.7 per nm², or 1/3 for each (1×1) cell of the unreconstructed face", "r²SCAN+rVV10": 2.34, "RPBE": 2.24, "rev-vdW-DF2": 2.19, "HSE06": 2.51}, {"member": "5.5 per nm², or 1/2 for each (1×1) cell of the unreconstructed face", "r²SCAN+rVV10": 2.87, "RPBE": 2.74, "rev-vdW-DF2": 2.67, "HSE06": 3.08}, {"member": "7.4 per nm², or 2/3 for each (1×1) cell of the unreconstructed face", "r²SCAN+rVV10": 2.58, "RPBE": 2.48, "rev-vdW-DF2": 2.43, "HSE06": 2.74}], "agreement": {"margin": 0.03, "all methods": {"on_each_member's_sign": {"agree": 5, "disagree": 0}, "on_each_pair's_order": {"agree": 10, "disagree": 0}}, "RPBE against r²SCAN+rVV10": {"on_each_member's_sign": {"agree": 5, "disagree": 0}, "on_each_pair's_order": {"agree": 10, "disagree": 0}, "mean_difference": -0.086, "mean_absolute_difference_as_percent_of_the_mean_size": 4.1, "mean_absolute_difference_in_changes_between_members_as_percent_of_their_mean_size": 4.9}, "rev-vdW-DF2 against r²SCAN+rVV10": {"on_each_member's_sign": {"agree": 5, "disagree": 0}, "on_each_pair's_order": {"agree": 10, "disagree": 0}, "mean_difference": -0.13, "mean_absolute_difference_as_percent_of_the_mean_size": 6.2, "mean_absolute_difference_in_changes_between_members_as_percent_of_their_mean_size": 7.7}, "HSE06 against r²SCAN+rVV10": {"on_each_member's_sign": {"agree": 5, "disagree": 0}, "on_each_pair's_order": {"agree": 10, "disagree": 0}, "mean_difference": 0.148, "mean_absolute_difference_as_percent_of_the_mean_size": 7.0, "mean_absolute_difference_in_changes_between_members_as_percent_of_their_mean_size": 7.0}}}, {"quantity": "the energy to take off H₂O(g), in eV", "methods_and_checks": ["r²SCAN+rVV10. Each value is one local removal from the lowest structure that a search found, with ligands from within 5 Å. What stays behind was only relaxed, so a value is an upper bound, and can jump by several eV between members with the atom that was within reach and how well its hole heals. All the methods share those structures, so their agreement doesn't make such a jump a trend in etching. None has been checked against a measurement. RPBE, rev-vdW-DF2 and HSE06 are single points on the r²SCAN+rVV10 structures and lattice, and of those only rev-vdW-DF2 has dispersion. The cell keeps the untreated lattice, so a modified layer can be strained. Energies have no zero-point, thermal or spin–orbit terms, and none is a barrier."], "members": [{"member": "0.9 per nm², or 1/12 for each (1×1) cell of the unreconstructed face", "note": "Bonds cut: 1 Zn–O and 1 O–H. It had 1 of its 2 ligands, and took 1 from other atoms.", "r²SCAN+rVV10": 1.3, "RPBE": 0.83, "rev-vdW-DF2": 1.22, "HSE06": 1.15}, {"member": "1.8 per nm², or 1/6 for each (1×1) cell of the unreconstructed face", "note": "Bonds cut: 1 Zn–O. It had 2 of its 2 ligands already.", "r²SCAN+rVV10": 1.41, "RPBE": 0.69, "rev-vdW-DF2": 1.23, "HSE06": 1.09}, {"member": "3.7 per nm², or 1/3 for each (1×1) cell of the unreconstructed face", "note": "Bonds cut: 1 Zn–O and 1 O–H. It had 1 of its 2 ligands, and took 1 from other atoms.", "r²SCAN+rVV10": 1.32, "RPBE": 0.77, "rev-vdW-DF2": 1.24, "HSE06": 1.06}, {"member": "5.5 per nm², or 1/2 for each (1×1) cell of the unreconstructed face", "note": "Bonds cut: 1 Zn–O. It had 2 of its 2 ligands already.", "r²SCAN+rVV10": 1.14, "RPBE": 0.38, "rev-vdW-DF2": 1.0, "HSE06": 0.84}, {"member": "7.4 per nm², or 2/3 for each (1×1) cell of the unreconstructed face", "note": "Bonds cut: 3 Zn–O and 1 O–H. It had 1 of its 2 ligands, and took 1 from other atoms.", "r²SCAN+rVV10": 1.36, "RPBE": 0.37, "rev-vdW-DF2": 1.05, "HSE06": 0.92}], "agreement": {"margin": 0.03, "all methods": {"on_each_member's_sign": {"agree": 5, "disagree": 0}, "on_each_pair's_order": {"agree": 4, "disagree": 4, "too_close_to_tell": 2}}, "RPBE against r²SCAN+rVV10": {"on_each_member's_sign": {"agree": 5, "disagree": 0}, "on_each_pair's_order": {"agree": 4, "disagree": 4, "too_close_to_tell": 2}, "mean_difference": -0.698, "mean_absolute_difference_as_percent_of_the_mean_size": 53.4, "mean_absolute_difference_in_changes_between_members_as_percent_of_their_mean_size": 208.3}, "rev-vdW-DF2 against r²SCAN+rVV10": {"on_each_member's_sign": {"agree": 5, "disagree": 0}, "on_each_pair's_order": {"agree": 5, "disagree": 2, "too_close_to_tell": 3}, "mean_difference": -0.158, "mean_absolute_difference_as_percent_of_the_mean_size": 12.1, "mean_absolute_difference_in_changes_between_members_as_percent_of_their_mean_size": 93.3}, "HSE06 against r²SCAN+rVV10": {"on_each_member's_sign": {"agree": 5, "disagree": 0}, "on_each_pair's_order": {"agree": 5, "disagree": 3, "too_close_to_tell": 2}, "mean_difference": -0.294, "mean_absolute_difference_as_percent_of_the_mean_size": 22.5, "mean_absolute_difference_in_changes_between_members_as_percent_of_their_mean_size": 106.7}}}, {"quantity": "the mean energy of HCl(g) → HCl(surface, split or whole), with the RPA, in eV", "methods_and_checks": ["r²SCAN+rVV10, as for the other mean energy. The RPA is exact exchange and the random-phase approximation's correlation on PBEsol's orbitals, in the DFT code, as single points without spin on the r²SCAN+rVV10 structures, and rSE adds renormalised single excitations. The slabs have one shifted k-point, or 2×2 where that needed a large correction, and 10 Å or more of vacuum, and the response a cutoff of 200 eV, with the DFT code's own corrections for the mesh and that cutoff. A 2×2 mesh moved three such energies by at most 2%, and six with large corrections by 1 to 22% (about 0.02 eV at most). 400 eV moved three on Si(100) by about 1%. These values haven't been checked against measurements."], "members": [{"member": "0.9 per nm², or 1/12 for each (1×1) cell of the unreconstructed face", "r²SCAN+rVV10": -2.42, "RPA": -2.18, "RPA+rSE": -2.08}, {"member": "1.8 per nm², or 1/6 for each (1×1) cell of the unreconstructed face", "r²SCAN+rVV10": -2.4, "RPA": -2.17, "RPA+rSE": -2.11}, {"member": "3.7 per nm², or 1/3 for each (1×1) cell of the unreconstructed face", "r²SCAN+rVV10": -2.21, "RPA": -1.97, "RPA+rSE": -1.95}, {"member": "5.5 per nm², or 1/2 for each (1×1) cell of the unreconstructed face", "r²SCAN+rVV10": -2.04, "RPA": -1.81, "RPA+rSE": -1.8}, {"member": "7.4 per nm², or 2/3 for each (1×1) cell of the unreconstructed face", "r²SCAN+rVV10": -1.66, "RPA": -1.42, "RPA+rSE": -1.44}], "agreement": {"margin": 0.03, "all methods": {"on_each_member's_sign": {"agree": 5, "disagree": 0}, "on_each_pair's_order": {"agree": 9, "disagree": 0, "too_close_to_tell": 1}}, "RPA against r²SCAN+rVV10": {"on_each_member's_sign": {"agree": 5, "disagree": 0}, "on_each_pair's_order": {"agree": 9, "disagree": 0, "too_close_to_tell": 1}, "mean_difference": 0.236, "mean_absolute_difference_as_percent_of_the_mean_size": 11.0, "mean_absolute_difference_in_changes_between_members_as_percent_of_their_mean_size": 1.6}, "RPA+rSE against r²SCAN+rVV10": {"on_each_member's_sign": {"agree": 5, "disagree": 0}, "on_each_pair's_order": {"agree": 9, "disagree": 0, "too_close_to_tell": 1}, "mean_difference": 0.27, "mean_absolute_difference_as_percent_of_the_mean_size": 12.6, "mean_absolute_difference_in_changes_between_members_as_percent_of_their_mean_size": 15.4}}}, {"quantity": "the energy to take off ZnCl₂(g), in eV", "methods_and_checks": ["r²SCAN+rVV10. Each value is one local removal from the lowest structure that a search found, with ligands from within 5 Å. What stays behind was only relaxed, so a value is an upper bound, and can jump by several eV between members with the atom that was within reach and how well its hole heals. All the methods share those structures, so their agreement doesn't make such a jump a trend in etching. None has been checked against a measurement. RPBE, rev-vdW-DF2 and HSE06 are single points on the r²SCAN+rVV10 structures and lattice, and of those only rev-vdW-DF2 has dispersion. The cell keeps the untreated lattice, so a modified layer can be strained. Energies have no zero-point, thermal or spin–orbit terms, and none is a barrier."], "members": [{"member": "1.8 per nm², or 1/6 for each (1×1) cell of the unreconstructed face", "note": "Bonds cut: 4 Zn–O and 4 Zn–Cl. It had none of its 2 ligands, and took 2 from other atoms. With the rest in its lowest known form it would be 4.89 eV in r²SCAN+rVV10.", "r²SCAN+rVV10": 5.11, "RPBE": 3.14, "rev-vdW-DF2": 4.45, "HSE06": 4.21}, {"member": "3.7 per nm², or 1/3 for each (1×1) cell of the unreconstructed face", "note": "Bonds cut: 3 Zn–O and 3 Zn–Cl. It had 2 of its 2 ligands already.", "r²SCAN+rVV10": 4.37, "RPBE": 2.24, "rev-vdW-DF2": 3.75, "HSE06": 3.26}, {"member": "5.5 per nm², or 1/2 for each (1×1) cell of the unreconstructed face", "note": "Bonds cut: 3 Zn–O and 1 Zn–Cl. It had 1 of its 2 ligands, and took 1 from other atoms.", "r²SCAN+rVV10": 3.98, "RPBE": 1.57, "rev-vdW-DF2": 3.41, "HSE06": 2.83}, {"member": "7.4 per nm², or 2/3 for each (1×1) cell of the unreconstructed face", "note": "Bonds cut: 2 Zn–Cl and 2 Zn–O. It had 2 of its 2 ligands already.", "r²SCAN+rVV10": 2.61, "RPBE": 0.98, "rev-vdW-DF2": 2.14, "HSE06": 1.84}], "agreement": {"margin": 0.03, "all methods": {"on_each_member's_sign": {"agree": 4, "disagree": 0}, "on_each_pair's_order": {"agree": 6, "disagree": 0}}, "RPBE against r²SCAN+rVV10": {"on_each_member's_sign": {"agree": 4, "disagree": 0}, "on_each_pair's_order": {"agree": 6, "disagree": 0}, "mean_difference": -2.04, "mean_absolute_difference_as_percent_of_the_mean_size": 50.7, "mean_absolute_difference_in_changes_between_members_as_percent_of_their_mean_size": 31.7}, "rev-vdW-DF2 against r²SCAN+rVV10": {"on_each_member's_sign": {"agree": 4, "disagree": 0}, "on_each_pair's_order": {"agree": 6, "disagree": 0}, "mean_difference": -0.58, "mean_absolute_difference_as_percent_of_the_mean_size": 14.4, "mean_absolute_difference_in_changes_between_members_as_percent_of_their_mean_size": 7.9}, "HSE06 against r²SCAN+rVV10": {"on_each_member's_sign": {"agree": 4, "disagree": 0}, "on_each_pair's_order": {"agree": 6, "disagree": 0}, "mean_difference": -0.983, "mean_absolute_difference_as_percent_of_the_mean_size": 24.5, "mean_absolute_difference_in_changes_between_members_as_percent_of_their_mean_size": 17.1}}}]}